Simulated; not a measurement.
{"property": "ideal tensile strength", "host": "GeTe", "host_structure": "polar rhombohedral", "load": "tension along [1 0 -1 0]", "series": ["Ideal strengths of polar rhombohedral GeTe", "The ideal strength of polar rhombohedral crystals in tension along [1 0 -1 0]"], "definition": "The crystal is stretched along [1 0 -1 0], which is z, with its atoms and the other five stresses relaxed. The x axis is along [-1 2 -1 0]. The ideal strength is the first peak of the true stress against the engineering strain, along a path that keeps the cell's periodicity and the symmetry that the load leaves. It is an upper bound for a crystal with no defects, and real ones usually fail far below it.", "method": "r²SCAN, PBEsol and RPBE each relaxed the crystal and followed its own path, in VASP 6.6.1 (a patched build), in a cell of 2 atoms with 5,832 k-points and Gaussian smearing of 0.1 eV. All values are from plane waves to 600 eV and the PAW datasets Ge_d_GW and Te (but Te_GW in HSE06). Stresses were corrected for the basis's Pulay stress. An optimiser of ours relaxed whatever the load's symmetry leaves free, until what was left should change the stress by about 1% or 0.02 GPa, though a point, even the peak, can be some 6% high where the crystal is about to give way. The highest point was then nudged, within that symmetry, and relaxed again more tightly. A fall of under 2% or 0.03 GPa isn't counted as a peak. The peak is the highest calculated point, so its strain can be off by half a step, and its stress can be about 2% low. HSE06 is a single point at r²SCAN's peak, on 125 k-points. Its stress is the slope of its energy along that path, with r²SCAN's change to the finer mesh added, so it only estimates its own peak. The runs had no spin. r²SCAN's path was tested near its highest stress, and further back if it was unstable there. The test took the phonons by finite displacements (Phonopy), at the 16 wavevectors of a supercell of 32 atoms with 36 k-points, and long waves in every direction from the elastic constants under that stress. It misses instabilities at other wavevectors, and any that has healed by that strain. Wavevectors are in the conventional cell's reciprocal vectors. Gaps are those on the k-mesh. There is no spin–orbit coupling, zero-point motion or temperature.", "known_errors": "On the cases calculated so far, the main method missed its check against published measurements, most of them taken from abstracts or at second hand: the limit in tension should be at least the strength of the best whiskers, nanowires and sheets, and was 2.4 times that at the median of 31 axes. But it was over 10% below in 5, mostly fcc metals along [1 1 0], whose measurements are themselves doubtful. Over all, the order was right in 84% of the pairs whose measurements differ by over 30%. In a sample of cases, a finer k-mesh with less smearing moved most peaks by under 1%, but several metals' by up to 7%. Where a curve pauses, the mesh can also decide whether that pause counts as the first peak, and so change the value severalfold. Single points in a second code, our DFT code, on the same structures gave most peak stresses within 2%, and all over 1 GPa within 6%. Where PBEsol's peak was estimated in the same way as HSE06's, as a test, it missed that functional's own by 1% at the median, but by over 10% in a few cases.", "doubts": ["Some of these results are doubtful; see the notes after them."], "peak_stress_GPa": {"r2SCAN": 1.09, "PBEsol": 0.68, "RPBE": 1.0, "HSE06": 1.63}, "agreement": "The methods span 0.95 GPa, or 86% of their mean size.", "strain_at_the_peak_percent": {"r2SCAN": 2.1, "PBEsol": 1.0, "RPBE": 2.5}, "how_the_path_ends": {"r2SCAN": "The stress falls steeply or the crystal gives way between the peak and a strain of 2.5%.", "PBEsol": "The stress passes through a smooth peak.", "RPBE": "The stress falls steeply or the crystal gives way between the peak and a strain of 2.8%."}, "earlier_instability": "In r²SCAN no tested phonon or long wave is clearly unstable at a strain of 2.1%, where the stress is 100% of its highest.", "peak_stress_over_modulus_under_this_load_r2SCAN": 0.017, "unstrained_crystal": {"space_group": "R3m (160)", "conventional_cell_to_which_the_indices_refer": {"r2SCAN": {"a_ang": 4.19, "c_ang": 11.051, "gamma": 120.0}, "PBEsol": {"a_ang": 4.164, "c_ang": 10.444, "gamma": 120.0}, "RPBE": {"a_ang": 4.261, "c_ang": 11.35, "gamma": 120.0}}, "modulus_under_this_load_from_the_elastic_constants_r2SCAN_GPa": 65, "the_same_from_a_parabola_through_the_path's_first_three_points_r2SCAN_GPa": 78, "structure_r2SCAN": {"cell_ang": [[0.0, 3.684, 2.419], [2.095, 3.684, -1.209], [-2.095, 3.684, -1.209]], "atoms_ang": ["Ge 0.000 2.564 0.000", "Te 0.000 8.487 0.000"]}}, "path_r2SCAN": {"columns": ["strain_percent", "stress_GPa", "energy_meV_per_atom", "volume_change_percent", "strain_along_x_percent", "strain_along_y_percent", "the_Ge–Te_bond_that_stretches_most_ang", "gap_eV"], "rows": ["0.0 | 0.01 | 0.0 | 0.0 | 0.0 | 0.0 | 2.817 | 0.59", "1.0 | 0.67 | 0.6 | 0.3 | -0.3 | -0.4 | 2.838 | 0.55", "1.75 | 1.01 | 1.7 | 0.4 | -0.6 | -0.8 | 2.863 | 0.53", "2.1 | 1.09 | 2.4 | 0.6 | -0.8 | -0.7 | 2.882 | 0.53", "2.5 | 1.04 | 3.0 | 0.4 | -0.9 | -1.2 | 2.91 | 0.56"]}, "tests_of_stability_r2SCAN": {"columns": ["strain_percent", "lowest_phonon", "stiffness_of_the_softest_long_wave_GPa"], "rows": ["2.1 | 1.40 THz at q = (0.25, 0, 1) | 4.9"]}, "path_PBEsol_strain_percent_and_stress_GPa": "0.0 0.0; 0.5 0.39; 1.0 0.68; 1.19 0.68; 1.38 -0.42; 1.75 -0.23; 2.5 0.22", "path_RPBE_strain_percent_and_stress_GPa": "0.0 0.0; 1.0 0.54; 1.75 0.85; 2.1 0.96; 2.5 1.0; 2.8 0.85", "at_the_highest_stress_r2SCAN": {"space_group": "Cm (8)", "stresses_xx_yy_zz_yz_xz_xy_GPa_tension_positive": [0.0, 0.02, 1.09, 0.01, 0.0, 0.0], "bonds_in_the_cell_with_their_lengths_unstrained_and_here_ang": ["1 Ge–Te: 2.82 to 2.88", "2 Ge–Te: 3.30 to 3.33", "2 Ge–Te: 2.82 to 2.80", "1 Ge–Te: 3.30 to 3.23"], "structure": {"cell_ang": [[0.0, 3.658, 2.565], [2.078, 3.658, -1.141], [-2.078, 3.658, -1.141]], "atoms_ang": ["Ge 0.000 2.549 0.034", "Te 0.000 8.425 0.249"]}}, "gaps_there_on_HSE06's_mesh_eV": {"HSE06": 0.95, "r2SCAN": 0.78}, "notes_on_the_results": {"doubts": ["HSE06's estimate is rough, since on its coarser k-mesh the same estimate of r²SCAN's own stress is 5% off.", "The functionals peak at very different strains, so they may not fail in the same way."]}, "run_times": ["r²SCAN relaxation of the crystal, in VASP (2 atoms): 570 s on 16 vCPUs (AMD EPYC).", "r²SCAN relaxations along the path, in VASP, 3 runs (2 atoms): 833 to 2,231 s each on 16 vCPUs (AMD EPYC).", "HSE06 single point at the peak, in VASP (2 atoms): 336 s on 32 vCPUs (AMD EPYC).", "r²SCAN single point at the peak, in VASP (2 atoms): 18 s on 16 vCPUs (AMD EPYC).", "r²SCAN phonons and stiffness of the unstrained crystal, in VASP (32 atoms): 3,924 s on 32 vCPUs (AMD EPYC).", "r²SCAN phonons and stiffness of the strained crystal, in VASP (32 atoms): 5,267 s on 32 vCPUs (AMD EPYC).", "PBEsol relaxation of the crystal, in VASP (2 atoms): 159 s on 16 vCPUs (AMD EPYC).", "PBEsol relaxations along the path, in VASP, 2 runs (2 atoms): 1,104 to 1,326 s each on 16 vCPUs (AMD EPYC).", "RPBE relaxation of the crystal, in VASP (2 atoms): 196 s on 16 vCPUs (AMD EPYC).", "RPBE relaxations along the path, in VASP, 2 runs (2 atoms): 884 to 1,817 s each on 16 vCPUs (AMD EPYC)."]}